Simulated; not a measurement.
{"film": "amorphous In–Ga–Zn oxide (In:Ga:Zn = 3:2:1)", "defect": "an oxygen vacancy", "series": "Oxygen vacancies in amorphous In–Ga–Zn oxide (In:Ga:Zn = 3:2:1), from site to site", "method": "Plane-wave PAW DFT in our DFT code, at the one k-point (¼, ¼, ¼) and at the film's own fixed lattice. r²SCAN found the structures, with the middle of a smooth cutoff at 330 eV in the searches and then at 540 eV. HSE06, DD-PBE0 and HISS are single points at those structures, at 510 eV. DD-PBE0 has 1/ε∞ = 0.267 of exact exchange, by the film's calculated ε∞, and HISS is a double range-separated hybrid. An even number of electrons was relaxed without spin, and then tested for a lower magnetic state in r²SCAN, but in the hybrids only at saddles with a narrow gap. \"HSE06, relaxed\" is no single point, but has each structure converged again in HSE06. At each charge DFT relaxed starting structures about the site, and for a full shell that stayed there a learned potential proposed more. The lowest form at the site was taken, which needn't be the lowest in the cell. Where hops were searched, it then settled, step by step, into any lower minimum that it reaches with its electrons kept, either over less than 0.2 eV or, if that minimum is no hop away, by a way no higher than its lowest hop. Values are for the settled form unless they say otherwise. A vacancy lies at that O site of the perfect film which is left over when all O are matched to those by the least movement, so it can move while trapped electrons stay on some of the same metals. An ionised one often settles at another site, and its main level then includes that move. Annealing, which wasn't done, would let an ionised one find lower sites and the glass close up further about it, and so raise its levels. A hop moves an O or H by over 1.5 Å to another site, or changes what an H is bonded to. It keeps any trapped electrons at every minimum and saddle on its way, and in r²SCAN has a barrier back of at least 0.15 eV. Its barrier is r²SCAN's highest saddle over the start, with no zero-point energy or correction for images. Where it has several, those within 0.1 eV of that one were tested too, and some lower ones, as where its prefactor is large. Its rate adds the waiting time over any of them that lengthens the wait by a quarter or more in some method. An untested one may still be the slowest. A rate is along that one way, and counts no time in any minimum but the start. A hop's end may fall further. A single hop may be undone, so these aren't the activation energies of diffusion. Climbing-image nudged elastic bands (NEBs) ran towards the likeliest neighbouring minima. A saddle was sought at each hump, and any that converged was relaxed down both sides, until saddles, or NEBs with no hump, joined the two ends, or a few rounds had run. The lowest hops found are given, with each sort of end in turn. Rates are from harmonic transition-state theory with quantum modes and no thermal expansion, times Skodje and Truhlar's tunnelling factor for a parabolic barrier. A prefactor is one saddle's rate divided by exp(−barrier/kT), so it includes the zero-point energy, which the barrier leaves out. Every method's rate has r²SCAN's prefactor, in which any other mode within 15 cm⁻¹ of zero counts as 15. The modes are the whole cell's, at the lower cutoff. Structures and charges are r²SCAN's. In, Ga and Zn count as bonded to O within 2.65, 2.35 and 2.5 Å, and to H within 2.45, 2.2 and 2.25. A bond to O is broken or made if it passes that by 0.15 Å on both sides. Coordinates are in Å from the O, the vacant site, the H or the middle of two H.", "film's_making": "The film is modelled by 8 cubic, periodic and stoichiometric cells of 174 atoms, with no surface and no hydrogen of their own. A learned potential cooled each from a melt, at 10 K/ps from 1,900 to 700 K, at no pressure. r²SCAN relaxed the cells to zero pressure, though a cube keeps a shear stress of about 1 GPa, and aged them: it put a vacancy (neutral, and +2) or a proton at each O, or a hydride beside each metal atom, relaxed, undid that and relaxed again, and kept any form that was over 0.04 eV lower with no O–O or metal–metal bond. A wider search can still find lower ones. A sputtered or ALD film isn't made so, and its structure may differ.", "known_errors": "At 34 sites r²SCAN's search was repeated with twice the effort and another seed. Of their 50 lowest barriers, 37 stayed within 0.05 eV. The rest moved by a median of 24%, and three several-fold, mostly as the defect began in another form. At the full cutoff and with opposite finite differences, 12 hops' r²SCAN prefactors moved by 0.08 of a decade (root mean square; 20%), but the harmonic approximation itself wasn't tested. Converged again in cells eight times as large, in r²SCAN at the lower cutoff, 61 barriers moved by 0.10 eV (root mean square; 12% of their mean), and most where the defect rearranges the film widely. Nine more had saddles whose filled level lay over r²SCAN's conduction edge or within 0.3 eV of it, and at least four of those ionised. Even with their electrons kept at the defect, the nine fell by 25% on average (17% in HSE06 at those structures), and two by over 75%. At the same structures, 31 r²SCAN barriers differed in VASP by 0.05 eV (root mean square; 6%). Against the RPA at the same structures, 36 barriers of defects with H were on average 12% lower in r²SCAN, and 7 to 8% in HSE06 and DD-PBE0, while HISS's scattered by 12%. For 24 of bare vacancies, the root mean square difference was 5% in HSE06 and DD-PBE0, 10% in r²SCAN and 14% in HISS. ", "lab_check": "We found no measured barrier or rate that is known to be this defect's, so these values are unchecked. Models of films' anneals and transistors' drift that were built on like calculations have missed their tests against measurements.", "cell": {"atoms": "In36 Ga24 Zn12 O102", "side_Å": 13.08, "film's_density_g/cm³": 6.15}, "site": "cell 2, site 82 (In2Zn), an O that was chosen at random, apart from its cell's others", "charges": [{"charge": "+2", "start": {"vacant_O_site_in_the_perfect_film": {"its_metals_(and_how_many_O_each_has)": "Zn at 2.01 Å (5 O), In at 2.04 Å (5 O), In at 2.10 Å (5 O)", "Bader_charge_e": -1.25, "electron's_potential_energy_over_the_mean_at_O_eV": 0.44}}, "search": "12 relaxations at neighbouring places, 21 NEBs and 25 saddles", "hops": [{"hop": "the vacancy moves", "saddles_on_the_way": 2, "at_the_highest": "a rearrangement on the way", "film's_change": {"furthest_move": "O by 1.99 Å", "move_over_0.5_Å": "2 O, 1 In and 1 Zn", "bonds_broken": "2 In–O, 1 Ga–O and 1 Zn–O", "bonds_made": "3 In–O and 3 Zn–O"}, "saddle": {"its_unstable_mode_moves_most": "In", "moving_O's_metals": "In at 1.98 Å (4 O), In at 2.08 Å (6 O)", "atoms_within_3.5_Å_of_the_moving_O_xyz": "O 0.00 0.00 0.00; In 1.77 0.89 0.08; In -0.26 -1.37 -1.54; In -1.11 1.78 1.81; O -2.19 -1.79 -0.28; O -1.98 -0.01 2.11; Ga -0.98 -2.56 0.98; O 0.39 -2.91 -0.21; O -2.75 1.42 -0.33; O -0.99 -0.07 -2.97; O 2.65 0.04 1.81; O -0.66 3.12 0.34; O 2.75 0.55 -1.69; O 0.54 1.32 3.04; Zn -2.51 0.87 -2.11", "imaginary_wavenumber_cm⁻¹": 58}, "end": {"metals_about_the_emptied_site": "In3"}, "end_over_the_start_eV": {"r²SCAN": -0.2, "HSE06": -0.12, "DD-PBE0": -0.11, "HISS": -0.02, "HSE06, relaxed": -0.1}, "barrier_eV": {"r²SCAN": 0.24, "HSE06": 0.33, "DD-PBE0": 0.34, "HISS": 0.43, "HSE06, relaxed": 0.34}, "barrier's_range_across_methods": {"eV": 0.19, "percent_of_their_mean": 57}, "zero-point_change_eV": -0.03, "rates": {"100 °C": {"prefactor_THz": 6.0, "log10_of_the_rate_per_second": {"r²SCAN": 9.5, "HSE06": 8.4, "DD-PBE0": 8.2, "HISS": 7.0, "HSE06, relaxed": 8.2}, "range_in_decades": 2.6}, "250 °C": {"prefactor_THz": 5.2, "log10_of_the_rate_per_second": {"r²SCAN": 10.4, "HSE06": 9.6, "DD-PBE0": 9.5, "HISS": 8.6, "HSE06, relaxed": 9.4}, "range_in_decades": 1.8}, "400 °C": {"prefactor_THz": 4.9, "log10_of_the_rate_per_second": {"r²SCAN": 10.9, "HSE06": 10.2, "DD-PBE0": 10.2, "HISS": 9.5, "HSE06, relaxed": 10.1}, "range_in_decades": 1.4}}}, {"hop": "the vacancy moves", "saddles_on_the_way": 2, "film's_change": {"furthest_move": "O by 1.91 Å", "move_over_0.5_Å": "4 O, 1 Zn and 1 In", "bonds_broken": "5 In–O and 1 Zn–O", "bonds_made": "1 In–O, 1 Ga–O and 1 Zn–O"}, "saddle": {"its_unstable_mode_moves_most": "O", "moving_O's_metals": "Ga at 1.88 Å (5 O), Zn at 1.96 Å (4 O), In at 2.60 Å (6 O)", "atoms_within_3.5_Å_of_the_moving_O_xyz": "O 0.00 0.00 0.00; Ga 1.23 -1.42 -0.02; Zn -1.14 1.23 1.00; O 0.10 -1.73 -1.72; Zn 0.23 0.20 -2.54; In 1.16 2.32 -0.23; In -1.77 -1.83 -0.92; O -0.92 2.60 -0.51; O 1.64 -1.31 1.91; O 0.47 1.87 2.09; O 2.71 -0.96 -1.11; O 1.46 1.67 -2.16; In 2.41 0.58 2.16; O -1.74 0.56 -2.91; O -2.96 1.08 1.43", "imaginary_wavenumber_cm⁻¹": 155}, "end": {"metals_about_the_emptied_site": "In2GaZn"}, "end_over_the_start_eV": {"r²SCAN": 0.22, "HSE06": 0.29, "DD-PBE0": 0.32, "HISS": 0.45, "HSE06, relaxed": 0.25}, "barrier_eV": {"r²SCAN": 0.67, "HSE06": 0.7, "DD-PBE0": 0.72, "HISS": 0.83, "HSE06, relaxed": 0.69}, "barrier's_range_across_methods": {"eV": 0.16, "percent_of_their_mean": 22}, "zero-point_change_eV": -0.04, "rates": {"100 °C": {"prefactor_THz": 10.0, "log10_of_the_rate_per_second": {"r²SCAN": 3.9, "HSE06": 3.6, "DD-PBE0": 3.2, "HISS": 1.8, "HSE06, relaxed": 3.8}, "range_in_decades": 2.1}, "250 °C": {"prefactor_THz": 8.8, "log10_of_the_rate_per_second": {"r²SCAN": 6.5, "HSE06": 6.2, "DD-PBE0": 6.0, "HISS": 4.9, "HSE06, relaxed": 6.3}, "range_in_decades": 1.5}, "400 °C": {"prefactor_THz": 8.2, "log10_of_the_rate_per_second": {"r²SCAN": 7.9, "HSE06": 7.7, "DD-PBE0": 7.5, "HISS": 6.7, "HSE06, relaxed": 7.8}, "range_in_decades": 1.2}}}, {"hop": "the vacancy moves", "saddles_on_the_way": 2, "at_the_highest": "a rearrangement on the way", "film's_change": {"furthest_move": "O by 2.32 Å", "move_over_0.5_Å": "3 O, 2 Zn, 1 Ga and 1 In", "bonds_broken": "3 In–O, 2 Ga–O and 1 Zn–O", "bonds_made": "3 In–O, 1 Ga–O and 3 Zn–O"}, "saddle": {"its_unstable_mode_moves_most": "Ga", "moving_O's_metals": "Zn at 1.90 Å (4 O), In at 2.13 Å (5 O), In at 2.34 Å (5 O)", "atoms_within_3.5_Å_of_the_moving_O_xyz": "O 0.00 0.00 0.00; Zn 1.30 1.39 -0.04; In 0.17 -1.10 -1.81; In 0.02 -1.96 1.28; Ga -1.19 0.78 2.02; O 0.01 -0.38 2.63; O 0.57 -2.76 -0.54; O -2.73 0.03 1.53; O -1.75 -0.59 -2.59; O 1.26 2.56 -1.71; O 3.20 0.75 -0.68; O -1.65 2.18 -2.12", "imaginary_wavenumber_cm⁻¹": 91}, "end": {"metals_about_the_emptied_site": "InGaZn"}, "end_over_the_start_eV": {"r²SCAN": 0.11, "HSE06": 0.22, "DD-PBE0": 0.24, "HISS": 0.42, "HSE06, relaxed": 0.23}, "barrier_eV": {"r²SCAN": 0.75, "HSE06": 0.91, "DD-PBE0": 0.94, "HISS": 1.14, "HSE06, relaxed": 0.93}, "barrier's_range_across_methods": {"eV": 0.39, "percent_of_their_mean": 42}, "zero-point_change_eV": -0.08, "rates": {"100 °C": {"prefactor_THz": 15.0, "log10_of_the_rate_per_second": {"r²SCAN": 3.0, "HSE06": 0.9, "DD-PBE0": 0.5, "HISS": -2.2, "HSE06, relaxed": 0.6}, "range_in_decades": 5.3}, "250 °C": {"prefactor_THz": 10.0, "log10_of_the_rate_per_second": {"r²SCAN": 5.8, "HSE06": 4.3, "DD-PBE0": 4.0, "HISS": 2.0, "HSE06, relaxed": 4.1}, "range_in_decades": 3.8}, "400 °C": {"prefactor_THz": 8.9, "log10_of_the_rate_per_second": {"r²SCAN": 7.3, "HSE06": 6.2, "DD-PBE0": 5.9, "HISS": 4.4, "HSE06, relaxed": 6.0}, "range_in_decades": 2.9}}}]}, {"charge": "0", "start": {"vacant_O_site_in_the_perfect_film": {"its_metals_(and_how_many_O_each_has)": "Zn at 2.01 Å (5 O), In at 2.04 Å (5 O), In at 2.10 Å (5 O)", "Bader_charge_e": -1.25, "electron's_potential_energy_over_the_mean_at_O_eV": 0.44}, "trapped_electrons": {"of_the_highest_filled_level": "In with 4 O has 31% (and gains 0.88 e), In with 4 O has 7% (and gains 0.21 e)", "closest_of_those_metals": "In–In at 2.96 Å, against 3.18 in the perfect film"}}, "search": "13 relaxations at neighbouring places, 15 NEBs and 16 saddles", "ionising": "It can give electrons to the conduction band. In r²SCAN the lowest such way found has its top 0.19 eV over the start. That is only an upper bound, and has no rate, since the band lies well over its true edge at this k-point.", "hops": "None with a converged saddle and its electrons trapped all the way was found within about 3.5 eV, which doesn't show that there is none."}], "note_on_the_runs": "A run of rough relaxations has up to four, with the time of all and the steps of the longest.", "run_times": ["rough r²SCAN relaxations of a search, in our DFT code, 7 runs (173 atoms): 75 to 396 s each on 8 vCPUs (AMD EPYC).", "rough r²SCAN bands, with their saddles and descents, in our DFT code, 36 runs (173 atoms): 77 to 1,714 s each on 8 vCPUs (AMD EPYC, Intel Xeon).", "r²SCAN saddle search and single point, in our DFT code, 3 runs (173 atoms): 199 to 251 s each on 8 vCPUs (AMD EPYC).", "single points in HSE06, DD-PBE0, HISS, with the search for lower states, in our DFT code, 6 runs (173 atoms): 37 to 41 s each on one H200.", "HSE06 saddle search and single point, in our DFT code, 3 runs (173 atoms): 27 to 32 s each on one H200.", "r²SCAN relaxation and single point, in our DFT code, 4 runs (173 atoms): 159 to 262 s each on 8 vCPUs (AMD EPYC).", "HSE06 relaxation and single point, in our DFT code, 3 runs (173 atoms): 21 to 23 s each on one H200.", "the whole cell's rough r²SCAN force constants, by finite differences, in our DFT code, 4 runs (173 atoms): 170 to 185 s each on one H200."]}